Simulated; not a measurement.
{"series": "Single impacts of an atom at 25 eV on bare TiN(100), along the normal, aimed at point 1 of an evenly scattered sequence", "what_changes": "the projectile", "about": "These values are gathered from the members' own records, and the series may have further members that aren't given here. A pair of members is compared in the methods that have both. The methods disagree on it if two put it in opposite orders, each by more than any stated margin, and it's otherwise too close to tell if one is within that margin. Signs are counted likewise. A percentage is null where the mean size is within the margin. Agreement between methods doesn't show that they're right.", "quantities": [{"quantity": "the share of its energy that the projectile takes away, in %", "methods_and_checks": ["Each value is from one trajectory of a neutral atom into a slab at rest, by Born–Oppenheimer dynamics in VASP in the functional that is named. It hasn't been checked against measurements. The periodic cells are small, which can change what leaves and the damage. Such cells were tested against much larger ones with Ar, on a learned potential. Where either cell lost an atom off its top, both lost as many in about 70%. The counts of broken bonds differed by 28% of their mean. Bonds are judged by distance."], "members": [{"member": "H", "note": "In r²SCAN: The H hasn't left by the end, when it's 3.6 Å beneath the host's top, with 8.0 eV of kinetic energy. Nothing leaves within 69 fs. An atom was still fast at the end, so the slab wasn't relaxed. The share leaves out the H's loss to the metal's electrons, which may well be the larger. Its own record lists a doubt."}, {"member": "O", "note": "In r²SCAN: The O stays, and once relaxed lies level with the host's top, bonded to 5 Ti (2.17 to 2.21 Å). Nothing leaves within 252 fs. Once relaxed, atoms of the slab that have moved by over 1 Å: 2 N (the deepest began level with the host's top), of which 1 took a like atom's place. The furthest move is 3.94 Å. Bonds between its remaining atoms that are broken: 8 Ti–N. New ones: 5 Ti–N and 1 N–N (1.40 to 2.18 Å).", "r²SCAN": 0.0}, {"member": "F", "note": "In r²SCAN: The F stays, and once relaxed lies 2.0 Å above the host's top, bonded to 1 Ti (1.82 Å). Nothing leaves within 408 fs. Once relaxed, the slab's remaining atoms are within 0.4 Å of their places, and no bond between them is broken or new.", "r²SCAN": 0.0}, {"member": "Cl", "note": "In r²SCAN: The Cl is reflected, but lacks 1.29 eV along the normal to get away, and so would fall back and probably bond, which wasn't followed. Nothing else leaves within 356 fs. No bond is left broken or new. Its own record lists a doubt.", "r²SCAN": 0.0}, {"member": "Ar", "note": "In r²SCAN: The Ar is reflected, and keeps 3.09 eV (12.3% of its energy). Nothing else leaves within 302 fs. No bond is left broken or new.", "r²SCAN": 12.3}, {"member": "Kr", "note": "In r²SCAN: The Kr is reflected, and keeps 7.94 eV (31.8% of its energy). Nothing else leaves within 289 fs. No bond is left broken or new.", "r²SCAN": 31.8}, {"member": "Xe", "note": "In r²SCAN: The Xe is reflected, and keeps 9.99 eV (40.0% of its energy). Nothing else leaves within 324 fs. No bond is left broken or new.", "r²SCAN": 40.0}]}, {"quantity": "the projectile's greatest depth beneath the host's highest atom, in Å", "methods_and_checks": ["Each value is from one trajectory of a neutral atom into a slab at rest, by Born–Oppenheimer dynamics in VASP in the functional that is named. It hasn't been checked against measurements."], "members": [{"member": "H", "note": "Its own record lists a doubt.", "r²SCAN": 7.55}, {"member": "O", "r²SCAN": 1.23}, {"member": "F", "r²SCAN": 0.16}, {"member": "Cl", "note": "Its own record lists a doubt.", "r²SCAN": -0.45}, {"member": "Ar", "r²SCAN": -0.67}, {"member": "Kr", "r²SCAN": -0.51}, {"member": "Xe", "r²SCAN": -0.49}]}, {"quantity": "the greatest kinetic energy of any of the slab's atoms, in eV", "methods_and_checks": ["Each value is from one trajectory of a neutral atom into a slab at rest, by Born–Oppenheimer dynamics in VASP in the functional that is named. It hasn't been checked against measurements."], "members": [{"member": "H", "note": "Its own record lists a doubt.", "r²SCAN": 4.59}, {"member": "O", "r²SCAN": 5.77}, {"member": "F", "r²SCAN": 7.29}, {"member": "Cl", "note": "Its own record lists a doubt.", "r²SCAN": 8.65}, {"member": "Ar", "r²SCAN": 6.97}, {"member": "Kr", "r²SCAN": 6.07}, {"member": "Xe", "r²SCAN": 5.03}]}, {"quantity": "the potential energy at the step with the greatest force on the projectile, in eV", "methods_and_checks": ["Single points in VASP on structures from one r²SCAN trajectory for each member, counted from the slab at rest and the projectile far away. All the methods share those structures, and what an impact leaves is partly chance, so their agreement doesn't make a jump between members a trend. No such energy has been checked against a measurement."], "members": [{"member": "H", "note": "Its own record lists a doubt.", "r²SCAN": 19.43, "r²SCAN+rVV10": 19.42, "PBEsol": 19.41, "RPBE": 19.74}, {"member": "O", "r²SCAN": 7.84, "r²SCAN+rVV10": 7.72, "PBEsol": 6.77, "RPBE": 8.43}, {"member": "F", "r²SCAN": 11.07, "r²SCAN+rVV10": 10.95, "PBEsol": 10.14, "RPBE": 11.72}, {"member": "Cl", "note": "Its own record lists a doubt.", "r²SCAN": 11.15, "r²SCAN+rVV10": 10.94, "PBEsol": 10.16, "RPBE": 11.87}, {"member": "Ar", "r²SCAN": 13.83, "r²SCAN+rVV10": 13.61, "PBEsol": 12.86, "RPBE": 14.45}, {"member": "Kr", "r²SCAN": 12.11, "r²SCAN+rVV10": 11.85, "PBEsol": 11.16, "RPBE": 12.84}, {"member": "Xe", "r²SCAN": 11.05, "r²SCAN+rVV10": 10.7, "PBEsol": 9.97, "RPBE": 11.76}], "agreement": {"margin": 0.2, "all methods": {"on_each_member's_sign": {"agree": 7, "disagree": 0}, "on_each_pair's_order": {"agree": 18, "disagree": 0, "too_close_to_tell": 3}}, "r²SCAN+rVV10 against r²SCAN": {"on_each_member's_sign": {"agree": 7, "disagree": 0}, "on_each_pair's_order": {"agree": 18, "disagree": 0, "too_close_to_tell": 3}, "mean_difference": -0.184, "mean_absolute_difference_as_percent_of_the_mean_size": 1.5, "mean_absolute_difference_in_changes_between_members_as_percent_of_their_mean_size": 3.4}, "PBEsol against r²SCAN": {"on_each_member's_sign": {"agree": 7, "disagree": 0}, "on_each_pair's_order": {"agree": 18, "disagree": 0, "too_close_to_tell": 3}, "mean_difference": -0.859, "mean_absolute_difference_as_percent_of_the_mean_size": 6.9, "mean_absolute_difference_in_changes_between_members_as_percent_of_their_mean_size": 8.5}, "RPBE against r²SCAN": {"on_each_member's_sign": {"agree": 7, "disagree": 0}, "on_each_pair's_order": {"agree": 18, "disagree": 0, "too_close_to_tell": 3}, "mean_difference": 0.619, "mean_absolute_difference_as_percent_of_the_mean_size": 5.0, "mean_absolute_difference_in_changes_between_members_as_percent_of_their_mean_size": 3.9}}}, {"quantity": "the lasting energy of the relaxed slab and of all that left it, in eV", "methods_and_checks": ["Single points in VASP on structures from one r²SCAN trajectory for each member, counted from the slab at rest and the projectile far away. All the methods share those structures, and what an impact leaves is partly chance, so their agreement doesn't make a jump between members a trend. No such energy has been checked against a measurement. The periodic cells are small, which can change what leaves and the damage. Such cells were tested against much larger ones with Ar, on a learned potential. Where either cell lost an atom off its top, both lost as many in about 70%. The counts of broken bonds differed by 28% of their mean. Bonds are judged by distance."], "members": [{"member": "H", "note": "An atom was still fast at the end, so the slab wasn't relaxed. Its own record lists a doubt."}, {"member": "O", "note": "One k-point couples the damage to its periodic images, so each method's value includes +0.05 eV, by which a shifted 2×2 mesh changes r²SCAN's on the same structures.", "r²SCAN": -3.63, "r²SCAN+rVV10": -3.72, "PBEsol": -4.31, "RPBE": -3.31}, {"member": "F", "note": "One k-point couples the damage to its periodic images, so each method's value includes -0.01 eV, by which a shifted 2×2 mesh changes r²SCAN's on the same structures.", "r²SCAN": -5.39, "r²SCAN+rVV10": -5.44, "PBEsol": -5.48, "RPBE": -5.03}, {"member": "Cl", "note": "It's left out, since something that couldn't get away along the normal was taken out. Its own record lists a doubt."}, {"member": "Ar", "note": "No bond is left broken or new."}, {"member": "Kr", "note": "No bond is left broken or new."}, {"member": "Xe", "note": "No bond is left broken or new."}], "agreement": {"margin": 0.3, "all methods": {"on_each_member's_sign": {"agree": 2, "disagree": 0}, "on_each_pair's_order": {"agree": 1, "disagree": 0}}, "r²SCAN+rVV10 against r²SCAN": {"on_each_member's_sign": {"agree": 2, "disagree": 0}, "on_each_pair's_order": {"agree": 1, "disagree": 0}, "mean_difference": -0.07, "mean_absolute_difference_as_percent_of_the_mean_size": 1.6, "mean_absolute_difference_in_changes_between_members_as_percent_of_their_mean_size": 2.3}, "PBEsol against r²SCAN": {"on_each_member's_sign": {"agree": 2, "disagree": 0}, "on_each_pair's_order": {"agree": 1, "disagree": 0}, "mean_difference": -0.385, "mean_absolute_difference_as_percent_of_the_mean_size": 8.5, "mean_absolute_difference_in_changes_between_members_as_percent_of_their_mean_size": 33.5}, "RPBE against r²SCAN": {"on_each_member's_sign": {"agree": 2, "disagree": 0}, "on_each_pair's_order": {"agree": 1, "disagree": 0}, "mean_difference": 0.34, "mean_absolute_difference_as_percent_of_the_mean_size": 7.5, "mean_absolute_difference_in_changes_between_members_as_percent_of_their_mean_size": 2.3}}}]}